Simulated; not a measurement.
{"property": "local vibrational modes of a defect", "host": "4H-SiC", "formula": "SiC", "defect": "B on a site of Si paired with F on a site of C", "symbol": "B_Si–F_C", "charge": "0", "space_group_of_the_host": "P6_3mc", "series": ["Local modes of B on a site of Si paired with another defect, in 4H-SiC", "Local modes of B_Si–F_C in 4H-SiC, by charge", "Local modes of B_Si–F_C(0) across hosts"], "method": "Every value is calculated by DFT, and not measured, in the plane-wave PAW program VASP 6.6.1, and is in the meta-GGA r²SCAN unless it's under another method's name. The cell has 96 sites, on the lattice of r²SCAN in our DFT code, with one mean-value k-point, a cutoff of 500 eV and the PAW files B_GW, C_GW_new, F_GW_new and Si. Each run began with a rough one in PBEsol. The form and spin that it starts from were the lowest at this charge in HSE06, in a search of many sites, shapes and spins in our DFT code, on an earlier build, in which this charge is stable for some Fermi levels. That leaves out states whose carrier spreads into the host's bands. Such a search misses a lower form in about 4% of cases. r²SCAN relaxed that start, and moved each light atom (B#2 and F#1) by ±0.02 Å along three axes. The other force constants began as the perfect supercell's in r²SCAN, with guessed springs for new bonds. Those that a local mode needs were then calculated, by further moves along it, until at least 95% of it lay along calculated moves. That analysis is by our own code. To compare methods, the screened hybrid HSE06 and the GGAs PBEsol and RPBE were each set to relax the defect in that cell, and to move it there along the highest of those modes, up to three (only the highest of a degenerate set), allowing for a small change in their shape. All keep that one lattice. Each method's own would change its values. There is no dispersion term, spin–orbit coupling, temperature or zero-point expansion of the lattice.", "lab_check": "For modes of heavier atoms, r²SCAN passed a check against 45 measured lines in semiconductors, with none in an oxide. It found no mode for one. Its harmonic values of the rest were 2.0% off on average and 9% at worst, and its changes between defects in one host were 8% off, with the right sign in 269 of the 270 that were over 3%. HSE06 was about 2% off, and PBEsol and RPBE 3 to 4% too low. Over both H and heavier atoms, 45 isotope shifts were 4.6% off. Most of the measured lines were read in abstracts, reviews and tables, and no mode in a gap of the host's bands was among them.", "known_error": "In 95 defects in oxides, nitrides and other crystals with wide gaps, a cell of about twice this size changed local modes by 0.5% on average and 2.6% at most, but for one that relaxed otherwise. A 2×2×2 k-mesh changed those of about 120 defects by 0.2% on average and 3% at most. Harder PAW files at 950 eV changed 115 defects' modes by 0.5% on average and 7% at most. Moving every atom changed three defects' by at most 0.2%. A mode near a band's edge can count as local in one cell and not in another, and one can be missed if it's weakly localised, above all in a gap, or if it lies mostly on a displaced neighbour. Under 1,000 cm⁻¹ HSE06's values, which come from its forces, are now and then rough. ", "definitions": "A local mode here lies outside the perfect crystal's phonon bands (over 1% above their top, or in a gap and 2.5% clear of them), and has at least 30% of its kinetic energy on the light atoms and their neighbours. The defect's other atoms may have modes of their own, which are given apart, and only where they were calculated and lie over 2% above the bands. The point group is that of the atoms within about 3 Å of the defect, to 0.05 Å. Modes that it makes degenerate are given as one, at their mean, since the cell's shape and its k-points can split them, and can lower the point group too. Wavenumbers are harmonic unless they're called anharmonic, and are for each element's commonest isotope. Whether a mode shows in infrared absorption or Raman scattering isn't calculated. A light atom's force constants and own wavenumbers are with every other atom held, along its three principal axes, and aren't lines of a spectrum. Its quartiles are those of the wavenumbers among which its kinetic energy along that axis is shared once all atoms move. Inside the host's bands these are rough, since they rest mostly on the perfect crystal's force constants, and are no sharp lines. A small v is a vacancy.", "notes": ["PBEsol has no value for a mode that may mix strongly with others in that method, or that it found unstable.", "RPBE has no value for a mode that may mix strongly with others in that method, or that it found unstable."], "structure_in_r²SCAN": {"shape": "One F lies 0.78 Å from a 4-fold site of C, with 1 Si at 1.63 Å. One B lies 0.47 Å from a 4-fold site of Si, with 3 C at 1.64 to 1.66 Å. Those two atoms are 2.21 Å apart.", "point_group": "Cs", "atoms_Å": {"F#1": "0.000 0.000 0.000", "B#2": "-1.501 0.874 1.361", "Si#3": "0.364 -0.204 -1.581", "C#4": "-2.585 -0.140 0.656", "C#5": "-1.161 2.320 0.656", "C#6": "-1.153 0.673 2.973", "C#7": "1.947 -1.115 -1.898"}, "largest_force_left_eV/Å": 0.01}, "electrons_in_r²SCAN": {"net_spin_μB": 0, "least_gap_within_one_spin_at_the_k_point_eV": 2.23, "energies_of_other_net_spins_above_it_unrelaxed_eV": {"2 μB": 2.14}}, "top_of_the_host's_phonon_bands_in_r²SCAN": "956 cm⁻¹, from the force constants of a perfect cell of 160 sites. Those lack the long-range field of the longest longitudinal optical waves, which may lie higher, or in a gap. Without that field a gap among the optical bands can also close, and a mode in it then isn't listed.", "local_modes": [{"r²SCAN_wavenumber_cm⁻¹": 719, "degeneracy": 1, "lies": "in the gap between the host's phonon bands, from 627 to 740 cm⁻¹", "motion": "It's mostly a motion of other atoms, with under a tenth of its kinetic energy on B#2 and F#1.", "shares_of_its_kinetic_energy": {"C#6": 0.4, "C#7": 0.07, "C#4": 0.05, "C#5": 0.04, "B#2": 0.04}, "moves_for_a_longest_of_1": {"F#1": "-0.07 0.04 0.13", "B#2": "0.22 -0.11 -0.21", "C#4": "0.27 0.00 -0.21", "C#5": "0.24 -0.19 -0.12", "C#6": "-0.82 0.35 0.46", "C#7": "0.10 -0.06 -0.39"}, "changes_of_bonds_with_those_moves": {"B#2–C#4": -0.1, "B#2–C#5": -0.11, "B#2–C#6": 0.37, "F#1–Si#3": 0.19}, "isotopes_in_r²SCAN": [{"change": "¹⁰B in place of ¹¹B at B#2", "wavenumber_cm⁻¹": 720, "shift_cm⁻¹": 1.4}, {"change": "¹³C in place of ¹²C at C#6", "wavenumber_cm⁻¹": 705, "shift_cm⁻¹": -14.1}], "by_method_cm⁻¹": {"r²SCAN": 719, "HSE06": 724, "PBEsol": 708, "RPBE": 712}, "methods'_range_as_%_of_their_mean": 2.2}, {"r²SCAN_wavenumber_cm⁻¹": 713, "degeneracy": 1, "lies": "in the gap between the host's phonon bands, from 627 to 740 cm⁻¹", "motion": "It mainly stretches Si#3–F#1.", "shares_of_its_kinetic_energy": {"C#7": 0.27, "F#1": 0.18, "Si#3": 0.12, "C#4": 0.05, "C#5": 0.05, "C#6": 0.04}, "moves_for_a_longest_of_1": {"F#1": "-0.14 0.08 0.63", "B#2": "-0.07 0.04 0.12", "Si#3": "-0.01 0.01 -0.44", "C#4": "-0.40 0.05 0.11", "C#5": "-0.23 0.32 0.14", "C#6": "0.34 -0.20 0.08", "C#7": "0.31 -0.16 -0.94"}, "changes_of_bonds_with_those_moves": {"B#2–C#4": 0.21, "B#2–C#5": 0.21, "F#1–Si#3": 1.07}, "isotopes_in_r²SCAN": [{"change": "¹³C in place of ¹²C at C#7", "wavenumber_cm⁻¹": 701, "shift_cm⁻¹": -12.7}], "by_method_cm⁻¹": {"r²SCAN": 713, "HSE06": 718}, "methods'_range_as_%_of_their_mean": 0.6}], "light_atoms_in_r²SCAN": [{"atom": "B#2", "neighbours_Å": {"C#4": 1.643, "C#5": 1.644, "C#6": 1.661}, "principal_axes": [{"axis": "-0.51 -0.86 -0.03", "force_constant_eV/Å²": 22.8, "own_wavenumber_cm⁻¹": 750, "quartiles_cm⁻¹": [540, 770, 950]}, {"axis": "0.35 -0.24 0.91", "force_constant_eV/Å²": 20.7, "own_wavenumber_cm⁻¹": 715, "quartiles_cm⁻¹": [540, 710, 870]}, {"axis": "0.78 -0.46 -0.42", "force_constant_eV/Å²": 14.8, "own_wavenumber_cm⁻¹": 604, "quartiles_cm⁻¹": [540, 580, 610]}]}, {"atom": "F#1", "neighbours_Å": {"Si#3": 1.635}, "principal_axes": [{"axis": "-0.16 0.09 0.98", "force_constant_eV/Å²": 24.3, "own_wavenumber_cm⁻¹": 590, "quartiles_cm⁻¹": [290, 710, 730]}, {"axis": "0.86 -0.47 0.18", "force_constant_eV/Å²": 5.65, "own_wavenumber_cm⁻¹": 284, "quartiles_cm⁻¹": [190, 240, 310]}, {"axis": "-0.48 -0.88 0.00", "force_constant_eV/Å²": 3.73, "own_wavenumber_cm⁻¹": 231, "quartiles_cm⁻¹": [180, 180, 210]}]}], "bonds_by_method_Å": {"mean from B#2 to C#4, C#5 and C#6": {"r²SCAN": 1.649, "HSE06": 1.647, "PBEsol": 1.642, "RPBE": 1.644}, "F#1–Si#3": {"r²SCAN": 1.635, "HSE06": 1.633, "PBEsol": 1.661, "RPBE": 1.664}}, "host_crystal": {"primitive_cell_Å": ["3.0779 0.0000 0.0000", "-1.5390 2.6655 0.0000", "0.0000 0.0000 10.0772"], "supercell_matrices": {"96 sites": [[4, 2, 0], [-2, 2, 0], [1, 2, 1]]}}, "run_times": ["r²SCAN relaxation, force constants and local modes, in VASP, in the small cell (96 atoms): 5,892 s on 16 vCPUs (AMD EPYC).", "HSE06 relaxation and displacements, in VASP, in the small cell (96 atoms): 931 s on 32 vCPUs (AMD EPYC).", "PBEsol relaxation and displacements, in VASP, in the small cell (96 atoms): 381 s on 16 vCPUs (AMD EPYC).", "RPBE relaxation and displacements, in VASP, in the small cell (96 atoms): 382 s on 16 vCPUs (AMD EPYC).", "r²SCAN single point at another spin, in VASP, in the small cell (96 atoms): 141 s on 16 vCPUs (AMD EPYC)."]}